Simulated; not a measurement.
{"formula": "CmNi2Pt3", "space_group": "P6/mmm", "property": "magnetic ground state among collinear orders", "method": {"name": "r²SCAN", "program": "dft", "known_error": "On compounds of Ce, Yb and the actinides in our tests, it told rightly whether a magnet has a net moment or is an antiferromagnet in 29 of 41, and gave moments to 30 of 43 that have no magnetic order."}, "notes": ["The moments are spins alone, and a site's is that within a sphere whose radius is about 0.4 of its atom's shortest bond.", "The values with spin–orbit coupling rest on a further run, with no atom moved and the spins started along c. All the others leave it out.", "The polarisation is averaged over about 0.1 eV.", "Nearly all the compounds of Cm from which the hull is built are copies of like elements' compounds, so a missing competing phase is likelier than usual.", "r²SCAN can choose the wrong magnetic order in a metal."], "caution": "Some of these results are doubtful; see the notes after them.", "values": {"magnetic_order": "ferromagnetic", "kind_of_order_is_decided_in_this_method": false, "net_moment_μB_per_formula_unit": 6.94, "magnetisation_T": 0.82, "site_moments_μB": {"Cm": 6.84, "Ni": -0.07}, "spin_polarisation_at_fermi_level_percent": 6, "with_spin_orbit": {"sizes_of_spin_moments_μB": {"Cm": 6.67}, "net_spin_moment_μB_per_formula_unit": 6.72}, "without_it_on_the_same_k_points": {"sizes_of_spin_moments_μB": {"Cm": 6.84}, "net_spin_moment_μB_per_formula_unit": 6.98}, "list_of_orders": [{"order": "parallel spins on Cm with Ni opposed", "energy_meV_per_magnetic_atom": 0}, {"order": "spins opposed in all of the Cm–Cm pairs at 4.05 Å and 2/3 at 5.30 Å", "energy_meV_per_magnetic_atom": 11.0}, {"order": "parallel spins", "energy_meV_per_magnetic_atom": 12.7}, {"order": "spins opposed in none of the Cm–Cm pairs at 4.05 Å and 1/3 at 5.30 Å", "energy_meV_per_magnetic_atom": 14.3}]}, "structure": {"cell": {"a": 5.303, "c": 4.037}, "sites": [["Cm", "1a", 0, 0, 0], ["Ni", "2c", "1/3", "2/3", 0], ["Pt", "3g", 0.5, 0, 0.5]], "relaxed_in": "r²SCAN", "starting_structure": "a guess, made by putting other elements into another crystal's structure, with its cell estimated from like compounds, by learned potentials and a fit to DFT's volumes"}, "ground_state": {"method": "r²SCAN", "program": "dft", "energy_above_hull_meV_per_atom": 9}, "notes_on_the_results": {"notes": ["By their coarse meshes of k-points, the list's energies can be several meV off.", "The magnetic order is undecided, since the lowest states are too close to rank with confidence. One of them has opposed spins and no net moment, and the values are for another.", "This is the lowest state found from six collinear starts. The list's distances and energies, per Cm, are from rougher runs with fewer k-points, on the structure relaxed from parallel spins. With the two compared states relaxed and with the full k-points, the best other state of short period lies 6.7 meV per Cm higher. An order that turns over less often, as with two layers up and two down, or unevenly, as with one spin in four, lies closer to parallel spins, at +2.9 meV per Cm with the full k-points, but isn't counted as the best other state. The list leaves out further states, from +15.3 up."]}}